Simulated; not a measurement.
{"formula": "CaRu2O6", "space_group": "Pnma", "property": "phonon spectrum", "method": {"name": "harmonic phonons by finite displacements in r²SCAN", "program": "The DFT code for the forces and phonopy 4.13 for the interpolation, with our own scripts for the force constants and sums", "known_error": "In our tests of r²SCAN on magnetic insulators, mostly with a U, the highest optical frequency at Γ, without any longitudinal shift, was typically 1% from the measured one and at worst 35% (17 crystals), and the entropy, which lacks the spins' part, up to 22% too low (4)."}, "notes": ["The force constants are from frozen waves at 8 distinct wavevectors, on a superlattice that is at least 10 Å across.", "The LO–TO splitting is from Born charges and ε∞ found by perturbation theory with PBEsol+U, on the crystal as relaxed in PBEsol+U, with a U of 3.5 eV on Ru, so the longitudinal modes and the highest frequency are less sure than the rest.", "The sums over the modes are given whether or not the crystal survives to each temperature, and leave out anharmonicity, thermal expansion and the spins' part.", "An instability between the calculated wavevectors could be missed, as could a weak one to a uniform strain.", "The Debye temperature is that of a Debye spectrum with the same mean frequency, and can lie far from the usual one, which rests on the sound waves.", "The dispersion's lines are in the reciprocal axes of the conventional cell, and run from Γ up to the wave that doubles the primitive cell. A point with * is interpolated, which is least sure for the lowest branches, and can make a real mode imaginary. At ζ = 0 the longitudinal modes have their shift for that direction. Only the lowest and the highest modes are listed, and … stands for the rest.", "Wavevectors q are in the reciprocal axes of the conventional cell.", "The remaining notes are on the crystal's structure and ground state.", "r²SCAN can choose the wrong magnetic order, or give one to a crystal that really has none."], "caution": "The crystal's structure or ground state is in some doubt; see the notes after the results.", "structure": {"cell": {"a": 10.782, "b": 7.309, "c": 5.294}, "sites": [["Ca", "4c", 0.0456, 0.25, 0.0452], ["Ru", "8d", 0.1394, 0.501, 0.5589], ["O", "4c", 0.1446, 0.25, 0.4457], ["O", "4c", 0.3744, 0.25, 0.1733], ["O", "8d", 0.0231, 0.5418, 0.2742], ["O", "8d", 0.2177, 0.0627, 0.8676]], "relaxed_in": "r²SCAN", "starting_structure": "a guess, made by putting other elements into another crystal's structure, and relaxing or resizing it with learned potentials"}, "values": {"has_imaginary_modes": false, "highest_frequency_cm-1": 759, "optical_frequencies_at_gamma_cm-1": [81, 89, 102, 108, 124, 138, 144, 145, 152, 160, 163, 170, 171, 184, 185, 187, 194, 200, 205, 209, 211, 214, 215, 223, 239, 240, 243, 250, 250, 250, 251, 258, 260, 262, 264, 267, 267, 273, 283, 289, 289, 293, 294, 307, 309, 313, 324, 329, 330, 330, 336, 339, 345, 346, 350, 356, 357, 357, 362, 376, 388, 390, 400, 404, 407, 417, 428, 431, 437, 441, 445, 447, 453, 454, 455, 466, 471, 478, 481, 502, 505, 508, 510, 510, 525, 533, 536, 554, 555, 558, 590, 594, 623, 631, 635, 655, 656, 667, 669, 718, 730, 732, 736, 756, 759], "frequencies_at_zone_boundary_cm-1": {"q = (1/2, 0, 0)": [50, 50, 65, 65, 109, 109, 110, 110, 133, 133, 152, 152, 154, 154, 166, 166, 174, 174, 182, 182, 204, 204, 205, 205, 224, 224, 232, 232, 246, 246, 247, 247, 258, 258, 259, 259, 267, 267, 267, 267, 284, 284, 289, 289, 292, 292, 316, 316, 318, 318, 333, 333, 335, 335, 345, 345, 347, 347, 356, 356, 359, 359, 386, 386, 407, 407, 411, 411, 420, 420, 433, 433, 443, 443, 453, 453, 459, 459, 470, 470, 488, 488, 501, 501, 515, 515, 518, 518, 548, 548, 557, 557, 592, 592, 618, 618, 633, 633, 656, 656, 668, 668, 729, 729, 734, 734, 758, 758], "q = (0, 1/2, 0)": [72, 72, 85, 85, 125, 125, 135, 135, 160, 160, 160, 160, 166, 166, 183, 183, 187, 187, 213, 213, 215, 215, 222, 222, 226, 226, 227, 227, 235, 235, 239, 239, 247, 247, 260, 260, 271, 271, 279, 279, 286, 286, 298, 298, 310, 310, 310, 310, 322, 322, 326, 326, 333, 333, 347, 347, 355, 355, 362, 362, 370, 370, 375, 375, 394, 394, 413, 413, 413, 413, 417, 417, 429, 429, 440, 440, 462, 462, 480, 480, 492, 492, 501, 501, 504, 504, 534, 534, 572, 572, 572, 572, 603, 603, 614, 614, 662, 662, 662, 662, 702, 702, 722, 722, 738, 738, 743, 743], "q = (1/2, 0, 1/2)": [91, 91, 94, 94, 105, 105, 120, 120, 136, 136, 162, 162, 166, 166, 175, 175, 175, 175, 178, 178, 192, 192, 200, 200, 223, 223, 226, 226, 227, 227, 235, 235, 251, 251, 260, 260, 272, 272, 276, 276, 279, 279, 281, 281, 296, 296, 304, 304, 318, 318, 333, 333, 334, 334, 339, 339, 355, 355, 356, 356, 366, 366, 371, 371, 406, 406, 408, 408, 416, 416, 428, 428, 458, 458, 460, 460, 462, 462, 471, 471, 495, 495, 513, 513, 516, 516, 517, 517, 538, 538, 547, 547, 549, 549, 574, 574, 644, 644, 646, 646, 718, 718, 723, 723, 750, 750, 751, 751], "q = (0, 0, 1/2)": [91, 91, 105, 105, 108, 108, 126, 126, 143, 143, 148, 148, 156, 156, 170, 170, 171, 171, 175, 175, 199, 199, 205, 205, 220, 220, 230, 230, 236, 236, 237, 237, 244, 244, 251, 251, 264, 264, 271, 271, 272, 272, 283, 283, 309, 309, 311, 311, 313, 313, 321, 321, 343, 343, 348, 348, 351, 351, 358, 358, 358, 358, 384, 384, 399, 399, 411, 411, 416, 416, 433, 433, 450, 450, 454, 454, 461, 461, 475, 475, 501, 501, 508, 508, 514, 514, 520, 520, 539, 539, 547, 547, 548, 548, 577, 577, 642, 642, 648, 648, 714, 714, 728, 728, 749, 749, 752, 752], "q = (1/2, 1/2, 0)": [101, 101, 101, 101, 120, 120, 120, 120, 153, 153, 153, 153, 175, 175, 175, 175, 196, 196, 196, 196, 212, 212, 212, 212, 230, 230, 230, 230, 236, 236, 236, 236, 262, 262, 262, 262, 276, 276, 276, 276, 294, 294, 294, 294, 311, 311, 311, 311, 324, 324, 324, 324, 344, 344, 344, 344, 359, 359, 359, 359, 368, 368, 368, 368, 406, 406, 406, 406, 410, 410, 410, 410, 436, 436, 436, 436, 478, 478, 478, 478, 495, 495, 495, 495, 519, 519, 519, 519, 572, 572, 572, 572, 608, 608, 608, 608, 663, 663, 663, 663, 710, 710, 710, 710, 742, 742, 742, 742], "q = (1/2, 1/2, 1/2)": [109, 109, 109, 109, 136, 136, 136, 136, 153, 153, 153, 153, 168, 168, 168, 168, 192, 192, 192, 192, 215, 215, 215, 215, 219, 219, 219, 219, 237, 237, 237, 237, 261, 261, 261, 261, 277, 277, 277, 277, 288, 288, 288, 288, 313, 313, 313, 313, 318, 318, 318, 318, 351, 351, 351, 351, 361, 361, 361, 361, 370, 370, 370, 370, 394, 394, 394, 394, 415, 415, 415, 415, 441, 441, 441, 441, 477, 477, 477, 477, 504, 504, 504, 504, 528, 528, 528, 528, 550, 550, 550, 550, 621, 621, 621, 621, 634, 634, 634, 634, 730, 730, 730, 730, 739, 739, 739, 739], "q = (0, 1/2, 1/2)": [120, 120, 124, 124, 129, 129, 135, 135, 144, 144, 149, 149, 160, 160, 173, 173, 180, 180, 201, 201, 211, 211, 213, 213, 217, 217, 226, 226, 230, 230, 242, 242, 258, 258, 270, 270, 270, 270, 273, 273, 283, 283, 299, 299, 311, 311, 313, 313, 316, 316, 326, 326, 347, 347, 354, 354, 363, 363, 364, 364, 366, 366, 372, 372, 386, 386, 400, 400, 410, 410, 421, 421, 430, 430, 446, 446, 476, 476, 481, 481, 497, 497, 503, 503, 529, 529, 531, 531, 550, 550, 552, 552, 619, 619, 624, 624, 631, 631, 638, 638, 727, 727, 729, 729, 740, 740, 741, 741]}, "dispersion_cm-1": {"(ζ, 0, 0)": {"ζ = 0": [0, 0, 0, 81, 89, 102, 108, 124, 138, 144, 145, 152, 160, 163, 170, 171, 184, "…", 732, 732, 736, 756, 759], "ζ = 1/4*": [26, 34, 54, 70, 96, 97, 113, 120, 138, 145, 146, 157, 157, 162, 164, "…", 730, 732, 735, 757, 758], "ζ = 1/2": [50, 50, 65, 65, 109, 109, 110, 110, 133, 133, 152, 152, 154, 154, 166, 166, 174, 174, 182, 182, 204, 204, 205, 205, 224, 224, 232, 232, 246, 246, "…", 656, 656, 668, 668, 729, 729, 734, 734, 758, 758]}, "(0, ζ, 0)": {"ζ = 0": [0, 0, 0, 81, 89, 102, 108, 124, 138, 144, 145, 152, 160, 170, 171, 184, 185, "…", 730, 732, 736, 757, 759], "ζ = 1/4*": [39, 42, 92, 95, 113, 114, 116, 128, 136, 146, 156, 159, 162, 172, 180, "…", 727, 735, 736, 753, 756], "ζ = 1/2": [72, 72, 85, 85, 125, 125, 135, 135, 160, 160, 160, 160, 166, 166, 183, 183, 187, 187, 213, 213, 215, 215, 222, 222, 226, 226, 227, 227, 235, 235, 239, 239, "…", 662, 662, 662, 662, 702, 702, 722, 722, 738, 738, 743, 743]}, "(0, 0, ζ)": {"ζ = 0": [0, 0, 0, 81, 89, 102, 108, 124, 138, 144, 145, 152, 160, 163, 170, 171, 184, "…", 732, 736, 742, 756, 759], "ζ = 1/4*": [55, 66, 90, 90, 94, 105, 114, 119, 138, 144, 150, 154, 155, 168, 169, "…", 737, 737, 742, 755, 758], "ζ = 1/2": [91, 91, 105, 105, 108, 108, 126, 126, 143, 143, 148, 148, 156, 156, 170, 170, 171, 171, 175, 175, 199, 199, 205, 205, 220, 220, 230, 230, 236, 236, "…", 648, 648, 714, 714, 728, 728, 749, 749, 752, 752]}}, "density_of_states": {"bin_width_cm-1": 40, "percent_of_modes": [0, 1, 4, 6, 8, 8, 10, 8, 9, 6, 7, 5, 6, 5, 3, 3, 3, 2, 6]}, "mean_frequency_cm-1": 367, "mean_frequency_by_element_cm-1": {"Ca": 211, "Ru": 249, "O": 433}, "debye_temperature_of_the_mean_frequency_K": 705, "widest_gap_cm-1": 0, "zero_point_energy_meV_per_atom": 68.3, "vibrational_free_energy_meV_per_atom": {"50 K": 68, "100 K": 67, "200 K": 60, "298 K": 46, "600 K": -34, "1000 K": -195}, "vibrational_entropy_J_per_K_mol_atoms": {"50 K": 0.6, "100 K": 3.3, "200 K": 10.6, "298 K": 17.4, "600 K": 32.3, "1000 K": 44.5}, "isochoric_heat_capacity_J_per_K_mol_atoms": {"50 K": 1.7, "100 K": 6.6, "200 K": 14.7, "298 K": 19.0, "600 K": 23.1, "1000 K": 24.2}, "isochoric_specific_heat_at_298_K_J_per_g_K": 0.504, "mean_on_site_force_constant_N_per_m": {"Ca": 115, "Ru": 476, "O": 203}, "rms_displacement_along_one_axis_at_298_K_Å": {"Ca": 0.077, "Ru": 0.055, "O": 0.075}, "rms_displacement_along_one_axis_at_0_K_Å": {"Ca": 0.047, "Ru": 0.03, "O": 0.054}, "rms_displacement_by_axis_at_298_K_Å": {"Ca": {"a": 0.087, "b": 0.073, "c": 0.07}, "Ru": {"a": 0.053, "b": 0.055, "c": 0.056}, "O": {"a": 0.076, "b": 0.072, "c": 0.077}}}, "ground_state": {"method": "r²SCAN", "program": "dft", "energy_above_hull_meV_per_atom": 0, "magnetic_order": "antiferromagnetic"}, "notes_on_the_results": {"notes": ["The optical frequencies at Γ are without the shift of the longitudinal modes, which takes none above the highest.", "The zone's boundary is listed only where a wave doubles the cell. The softest mode there has 68% of its kinetic energy on Ru, 22% on O and 10% on Ca, and moves the atoms mostly along b. Ru moves furthest.", "The spectrum has no gap wider than 6 cm⁻¹.", "The forces are those of its calculated antiferromagnetic order at 0 K.", "The remaining notes are on the crystal's structure and ground state.", "Without a U, the gap in r²SCAN of a compound with moments on an open d shell can be several times too narrow.", "The ground state leaves out spin–orbit coupling, which is strong on Ru, and can change or remove the moments, and with them the order and any gap."]}, "run_times": {"this_property": ["r²SCAN single point, 132 runs (spin-polarised): from 67 s (36 atoms, 128 k-points) to 7.2 min (72 atoms, 64 k-points) on 16 vCPUs, summing to 7.2 h.", "PBEsol+U single point, 6 runs (36 atoms, 36 k-points, spin-polarised): 50 to 80 s each on 4 vCPUs (AMD EPYC), summing to 6.6 min.", "PBEsol+U single point, 2 runs (36 atoms, spin-polarised): 33 s (96 k-points) and 40 s (108 k-points) on 16 vCPUs (AMD EPYC).", "PBEsol+U search for the lowest filling of the orbitals (36 atoms, 8 k-points, spin-polarised, light settings): 36 s on 4 vCPUs (AMD EPYC).", "PBEsol+U relaxation (36 atoms, 48 k-points, spin-polarised, 5 steps): 42 s on 16 vCPUs (Intel Xeon).", "PBEsol+U single point with band energies, 2 runs (36 atoms, 108 k-points, spin-polarised): 41 s (bands at 4 k-points) and 92 s (bands at 84 k-points) on 16 vCPUs (AMD EPYC).", "PBEsol+U DFPT permittivity and Born charges with their ground state (36 atoms, 108 k-points, further k-points of its own for the field's response, spin-polarised): 6.6 min on 16 vCPUs (AMD EPYC).", "phonopy, phonon spectrum and thermal properties from given force constants (36 atoms): 8 s on 4 vCPUs (AMD EPYC).", "phonopy, phonon density of states from given force constants (36 atoms): 4 s on 4 vCPUs (AMD EPYC).", "phonopy, phonon dispersion from given force constants (36 atoms): 2 s on 4 vCPUs (AMD EPYC).", "Together these used 118 vCPU-hours."]}}